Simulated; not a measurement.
{"series": "Guests on sites of N at the I1 stacking fault on (0 0 0 1) in wurtzite AlN", "what_changes": "the guest", "about": "These values are gathered from the members' own records, and the series may have further members that aren't given here. A pair of members is compared in the methods that have both. The methods disagree on it if two put it in opposite orders, each by more than any stated margin, and it's otherwise too close to tell if one is within that margin. Signs are counted likewise. A percentage is null where the mean size is within the margin. Agreement between methods doesn't show that they're right.", "quantities": [{"quantity": "the segregation energy on the site nearest the fault's middle, in eV", "methods_and_checks": [{"for": ["a vacancy of N, at a charge of +1", "O on a site of N, at a charge of +1", "S on a site of N, at a charge of +1", "Se on a site of N, at a charge of +1", "Te on a site of N, at a charge of +1"], "about": "Each energy is against a site far from the fault, and is negative where the fault binds the guest. The fault is polar: in r²SCAN an electron's potential energy steps by −0.291 eV across it, as the height rises towards the cation face. So a positive guest lies 0.291 eV higher anywhere above the fault, until free carriers screen the step. Its energies are shifted to count from the crystal on the other side, with the repeated cell's own field taken out. Every method takes r²SCAN's step, so they agree more than they otherwise would. r²SCAN relaxed a member in our DFT code, with plane waves and PAW, and any other functional is a single point on that structure, scaled to its own volume but for HSE06 and TASK. No segregation energy has been checked against a measurement."}, {"for": ["C on a site of N, at a charge of −1", "Si on a site of N, at a charge of −1", "Ge on a site of N, at a charge of −1", "Sn on a site of N, at a charge of −1"], "about": "Each energy is against a site far from the fault, and is negative where the fault binds the guest. The fault is polar: in r²SCAN an electron's potential energy steps by −0.291 eV across it, as the height rises towards the cation face. So a negative guest lies 0.291 eV higher anywhere below the fault, until free carriers screen the step. Its energies are shifted to count from the crystal on the other side, with the repeated cell's own field taken out. Every method takes r²SCAN's step, so they agree more than they otherwise would. r²SCAN relaxed a member in our DFT code, with plane waves and PAW, and any other functional is a single point on that structure, scaled to its own volume but for HSE06 and TASK. No segregation energy has been checked against a measurement."}, {"for": ["P on a site of N, neutral", "As on a site of N, neutral", "Sb on a site of N, neutral", "Bi on a site of N, neutral"], "about": "Each energy is against a site far from the fault, and is negative where the fault binds the guest. r²SCAN relaxed a member in our DFT code, with plane waves and PAW, and any other functional is a single point on that structure, scaled to its own volume but for HSE06 and TASK. No segregation energy has been checked against a measurement."}], "members": [{"member": "a vacancy of N, at a charge of +1", "r2SCAN": 0.172, "HSE06": 0.165, "PBEsol": 0.167}, {"member": "C on a site of N, at a charge of −1", "r2SCAN": 0.015, "HSE06": 0.016, "PBEsol": 0.019}, {"member": "O on a site of N, at a charge of +1", "r2SCAN": 0.21, "HSE06": 0.208, "PBEsol": 0.208}, {"member": "Si on a site of N, at a charge of −1", "r2SCAN": -0.232, "HSE06": -0.237, "PBEsol": -0.21}, {"member": "P on a site of N, neutral", "r2SCAN": -0.228, "HSE06": -0.235, "PBEsol": -0.211}, {"member": "S on a site of N, at a charge of +1", "r2SCAN": 0.016, "HSE06": 0.007, "PBEsol": 0.028, "r2SCAN in VASP": 0.016}, {"member": "Ge on a site of N, at a charge of −1", "r2SCAN": -0.216, "HSE06": -0.224, "PBEsol": -0.197}, {"member": "As on a site of N, neutral", "r2SCAN": -0.252, "HSE06": -0.262, "PBEsol": -0.236}, {"member": "Se on a site of N, at a charge of +1", "r2SCAN": -0.031, "HSE06": -0.041, "PBEsol": -0.016}, {"member": "Sn on a site of N, at a charge of −1", "r2SCAN": -0.282, "HSE06": -0.286, "PBEsol": -0.254}, {"member": "Sb on a site of N, neutral", "r2SCAN": -0.334, "HSE06": -0.343, "PBEsol": -0.309}, {"member": "Te on a site of N, at a charge of +1", "note": "The lowest form found isn't the same at every site, so a lower one may have been missed at some.", "r2SCAN": -0.115, "HSE06": -0.125, "PBEsol": -0.091}, {"member": "Bi on a site of N, neutral", "r2SCAN": -0.334, "HSE06": -0.341, "PBEsol": -0.31}], "agreement": {"margin": 0.01, "all methods": {"on_each_member's_sign": {"agree": 12, "disagree": 0, "too_close_to_tell": 1}, "on_each_pair's_order": {"agree": 75, "disagree": 0, "too_close_to_tell": 3}}, "HSE06 against r2SCAN": {"on_each_member's_sign": {"agree": 12, "disagree": 0, "too_close_to_tell": 1}, "on_each_pair's_order": {"agree": 75, "disagree": 0, "too_close_to_tell": 3}, "mean_difference": -0.00669, "mean_absolute_difference_as_percent_of_the_mean_size": 3.7, "mean_absolute_difference_in_changes_between_members_as_percent_of_their_mean_size": 1.8}, "PBEsol against r2SCAN": {"on_each_member's_sign": {"agree": 13, "disagree": 0}, "on_each_pair's_order": {"agree": 75, "disagree": 0, "too_close_to_tell": 3}, "mean_difference": 0.0153, "mean_absolute_difference_as_percent_of_the_mean_size": 8.7, "mean_absolute_difference_in_changes_between_members_as_percent_of_their_mean_size": 5.6}}}, {"quantity": "the segregation energy on the next site, 1.6 Å from the fault's middle, in eV", "methods_and_checks": [{"for": ["a vacancy of N, at a charge of +1", "O on a site of N, at a charge of +1", "S on a site of N, at a charge of +1", "Se on a site of N, at a charge of +1", "Te on a site of N, at a charge of +1"], "about": "Each energy is against a site far from the fault, and is negative where the fault binds the guest. The fault is polar: in r²SCAN an electron's potential energy steps by −0.291 eV across it, as the height rises towards the cation face. So a positive guest lies 0.291 eV higher anywhere above the fault, until free carriers screen the step. Its energies are shifted to count from the crystal on the other side, with the repeated cell's own field taken out. Every method takes r²SCAN's step, so they agree more than they otherwise would. r²SCAN relaxed a member in our DFT code, with plane waves and PAW, and any other functional is a single point on that structure, scaled to its own volume but for HSE06 and TASK. No segregation energy has been checked against a measurement."}, {"for": ["C on a site of N, at a charge of −1", "Si on a site of N, at a charge of −1", "Ge on a site of N, at a charge of −1", "Sn on a site of N, at a charge of −1"], "about": "Each energy is against a site far from the fault, and is negative where the fault binds the guest. The fault is polar: in r²SCAN an electron's potential energy steps by −0.291 eV across it, as the height rises towards the cation face. So a negative guest lies 0.291 eV higher anywhere below the fault, until free carriers screen the step. Its energies are shifted to count from the crystal on the other side, with the repeated cell's own field taken out. Every method takes r²SCAN's step, so they agree more than they otherwise would. r²SCAN relaxed a member in our DFT code, with plane waves and PAW, and any other functional is a single point on that structure, scaled to its own volume but for HSE06 and TASK. No segregation energy has been checked against a measurement."}, {"for": ["P on a site of N, neutral", "As on a site of N, neutral", "Sb on a site of N, neutral", "Bi on a site of N, neutral"], "about": "Each energy is against a site far from the fault, and is negative where the fault binds the guest. r²SCAN relaxed a member in our DFT code, with plane waves and PAW, and any other functional is a single point on that structure, scaled to its own volume but for HSE06 and TASK. No segregation energy has been checked against a measurement."}], "members": [{"member": "a vacancy of N, at a charge of +1", "r2SCAN": 0.041, "HSE06": 0.034, "PBEsol": 0.04}, {"member": "C on a site of N, at a charge of −1", "r2SCAN": 0.287, "HSE06": 0.285, "PBEsol": 0.28}, {"member": "O on a site of N, at a charge of +1", "r2SCAN": 0.018, "HSE06": 0.017, "PBEsol": 0.021}, {"member": "Si on a site of N, at a charge of −1", "r2SCAN": 0.169, "HSE06": 0.145, "PBEsol": 0.153}, {"member": "P on a site of N, neutral", "r2SCAN": -0.069, "HSE06": -0.076, "PBEsol": -0.063}, {"member": "S on a site of N, at a charge of +1", "r2SCAN": -0.029, "HSE06": -0.031, "PBEsol": -0.018, "r2SCAN in VASP": -0.026}, {"member": "Ge on a site of N, at a charge of −1", "r2SCAN": 0.176, "HSE06": 0.15, "PBEsol": 0.156}, {"member": "As on a site of N, neutral", "r2SCAN": -0.083, "HSE06": -0.092, "PBEsol": -0.079}, {"member": "Se on a site of N, at a charge of +1", "r2SCAN": -0.04, "HSE06": -0.043, "PBEsol": -0.029}, {"member": "Sn on a site of N, at a charge of −1", "r2SCAN": 0.09, "HSE06": 0.06, "PBEsol": 0.064}, {"member": "Sb on a site of N, neutral", "r2SCAN": -0.128, "HSE06": -0.141, "PBEsol": -0.125}, {"member": "Te on a site of N, at a charge of +1", "note": "The lowest form found isn't the same at every site, so a lower one may have been missed at some.", "r2SCAN": -0.062, "HSE06": -0.067, "PBEsol": -0.05}, {"member": "Bi on a site of N, neutral", "r2SCAN": -0.139, "HSE06": -0.151, "PBEsol": -0.139}], "agreement": {"margin": 0.01, "all methods": {"on_each_member's_sign": {"agree": 13, "disagree": 0}, "on_each_pair's_order": {"agree": 75, "disagree": 0, "too_close_to_tell": 3}}, "HSE06 against r2SCAN": {"on_each_member's_sign": {"agree": 13, "disagree": 0}, "on_each_pair's_order": {"agree": 75, "disagree": 0, "too_close_to_tell": 3}, "mean_difference": -0.0108, "mean_absolute_difference_as_percent_of_the_mean_size": 10.6, "mean_absolute_difference_in_changes_between_members_as_percent_of_their_mean_size": 7.3}, "PBEsol against r2SCAN": {"on_each_member's_sign": {"agree": 13, "disagree": 0}, "on_each_pair's_order": {"agree": 76, "disagree": 0, "too_close_to_tell": 2}, "mean_difference": -0.00154, "mean_absolute_difference_as_percent_of_the_mean_size": 9.0, "mean_absolute_difference_in_changes_between_members_as_percent_of_their_mean_size": 9.3}}}]}